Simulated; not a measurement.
{"material": "I4/mcm CuAl₂(110) on F-43m InAs(110)", "family": "metals on semiconductors and insulators", "design": {"substrate": "InAs", "film": "CuAl2", "fit": 1}, "method": "One abrupt interface between two stoichiometric slabs in vacuum, at 0 K, with the film strained to the substrate. Indices are on the axes of each space group's standard setting. Each crystal was relaxed beforehand in r²SCAN+rVV10 in VASP. The learned potential PET-MAD ranked its faces and endings, and with D3 chose the arrangement, and but for magnetic metals and some other magnets set the film's thinning and inner displacements and each slab's far face, which DFT holds as they are. r²SCAN+rVV10 in our DFT code (PAW, 480 eV, dipole correction) relaxed up to 6 Å on each side of the interface, and the same atoms of each slab alone, for up to three pairs of endings. The values are those of the pair with the highest work of separation less the cost of its two cuts, which is the potential's less what the bare slabs gain in DFT. Band edges are those of the unstrained bulk crystals in HSE06, plus any spin–orbit shift from r²SCAN in VASP, lined up by the atoms' potentials in each slab's middle, and followed to the interface along any field there.", "check_against_measurements": {"summary": "The barriers were compared with published measurements on 249 pairs, whatever face was measured and with a pair's two barriers related by its measured gap, and were 0.45 eV off for electrons and 0.53 for holes (root mean square), with the largest misses on wide gaps. Their differences between two substrates under one metal beat predicting none, though for electrons only narrowly without the gaps of over 5 eV, but those between two metals on one substrate didn't: they were 0.44 eV off against 0.38, though 70% of those measured at 0.2 eV or more had the right sign. The works were compared with those of 62 pairs, mostly from liquid drops on ceramics or glass and then raised by 28% (the median by which the solid metals' calculated surface energies exceed their liquids' measured surface tensions), and were 0.76 J/m² too high on average, most of all on nitrides, SiC and diamond, and their differences were worse than predicting none (1.04 against 0.54 J/m²). The dipole is unchecked. Where two metals' barriers were calculated to differ by 0.65 eV or more, the measured difference was typically a third of that, so a ranking of metals is the calculation's, and may not hold in real contacts. The 25 electron barriers that were calculated at 0.6 eV or less, with 1.5 eV or more for holes, were 0.5 eV too low on average. About a fifth of the library was added after this comparison: most of its magnets, ordered alloys and semimetals, every crystal of over 24 atoms, and those with Pr, Nd or a noble gas. Eleven electron barriers with those metals, seven of them Cr's, were then 0.77 eV off, or 0.43 without Cr on BN, which was 2.2 eV too low. Three more were stopped unfinished.", "properties": {"electron barrier": {"bar": "missed, with an error in a change of substrate of 0.63 eV, against a bar of 0.40 and 1.31 for predicting no change", "least_change_taken_as_resolved": "0.65 eV"}, "hole barrier": {"bar": "missed, with an error in a change of substrate of 0.80 eV, against a bar of 0.40 and 1.71 for predicting no change", "least_change_taken_as_resolved": "0.8 eV"}}, "failed": {"a barrier's change between two metals on one substrate": "an error of 0.44 eV, against a bar of 0.40 and 0.38 for predicting no change", "work of separation": "an error in a change of 1.04 J/m², against a bar of 0.45 and 0.54 for predicting no change"}}, "known_limit": "Against measurements of liquid metals on crystals with a gap, this method's works of separation did worse than predicting no change. They are those of ideal, clean faces, and can be many times the measured ones, above all on diamond, SiC and nitrides. Our DFT code often warns that a k-mesh, which is shifted off Γ, lacks the crystal's symmetry. For 107 bulk crystals with that warning, the HSE06 gaps were within 0.1 eV of VASP's. Its effect on the slabs is untested.", "warnings": ["Nothing tests how far the two crystals would react in time, or whether this interface could be grown. Other faces, endings or oxygen contents can give very different values."], "caution": "Some of these results are doubtful; see the notes after them.", "substrate": {"formula": "InAs", "space_group": "F-43m", "lattice_lengths_A": [6.088, 6.088, 6.088], "face": "(110)", "cells_in_the_ending": 1, "outer_planes_before_relaxing": "InAs, InAs at 2.2 Å", "on_the_relaxed_bare_face": "each element's outermost atom lies at a depth of 0.0 Å for As and 0.7 Å for In", "hse06_gap_eV": 0.29, "r2scan_rvv10_gap_without_spin_orbit_coupling_eV": 0.12, "spin_orbit_coupling_included": true, "bare_ionisation_energy_eV": 5.13, "bare_electron_affinity_eV": 4.84}, "film": {"formula": "CuAl2", "space_group": "I4/mcm", "lattice_lengths_A": [5.99, 5.99, 4.791], "face": "(110)", "cells_in_the_ending": 1, "outer_planes_before_relaxing": "Al₂, Al at 1.3 Å, Cu₂ at 2.1 Å, Al at 2.9 Å", "on_the_relaxed_bare_face": "each element's outermost atom lies at a depth of 0.0 Å for Al and 2.1 Å for Cu", "note": "The lattice lengths are the unstrained crystal's, and the bare levels the strained film's.", "bare_work_function_eV": 4.58}, "fit": "5 cells of CuAl₂(110) on 4 of InAs(110), with [1-10] along [1-10], in 104.8 Å² and 178 atoms; the film is strained by +1.7% and +1.6% in the plane and −1.2% along its normal", "values": {"electron_barrier_eV": -0.54, "hole_barrier_eV": 0.83, "work_of_separation_J_per_m2": 1.13, "shortest_distance_across_A": 2.44, "interface_dipole_eV": 0.28}, "standard_errors": {"electron_barrier_eV": 0.54, "hole_barrier_eV": 0.54, "interface_dipole_eV": 0.54}, "definitions": {"electron_barrier_eV": "The substrate's conduction edge less the Fermi level.", "hole_barrier_eV": "The Fermi level less the substrate's valence edge.", "work_of_separation_J_per_m2": "The energy to part the interface into two relaxed slabs, with the film still strained.", "shortest_distance_across_A": "The shortest distance between an atom of the substrate and one of the film.", "interface_dipole_eV": "How far joining raises the film's levels against the substrate's, from where a common vacuum level puts them.", "standard_errors": "Rough allowances for tied endings, a field in a slab, charge in r²SCAN's bands or a semimetal's gap on the k-mesh. They aren't statistical, and leave out the method's own error."}, "search": ["the learned potential PET-MAD, with D3's dispersion, relaxed 32 placings of 2 pairs of endings, and has a work of separation of 1.31 J/m² for this one", "InAs ends, before relaxing and in one cell of its face, in InAs, InAs at 2.2 Å", "CuAl₂ ends, before relaxing and in one cell of its face, in Al₂, Al at 1.3 Å, Cu₂ at 2.1 Å, Al at 2.9 Å"], "other_endings": ["in the same DFT with CuAl₂ ending in Al, Cu₂ at 0.8 Å, Al at 1.5 Å, Al₂ at 2.9 Å, which ranks 0.14 J/m² behind: electron barrier −0.30 eV, hole barrier 0.59 eV, dipole −0.05 eV and work of separation 0.99 J/m², with a bare work function of 4.49 eV for CuAl₂ and Al–As nearest across (its joined cell's furthest atom, of In, moved 0.44 Å; less sure, for charge in r²SCAN's own bands and a negative barrier)"], "bonding": "shortest distance across 2.44 Å (Al–As, the film's atom first); contacts within 1.17 times their covalent radii and 0.7 Å of both atoms' shortest: Al–As 5.7 per nm² at 2.44–2.49 Å, Al–In 7.6 per nm² at 2.78–3.07 Å", "structure": {"cell_A": [[-8.609, 0.0, 0.0], [-4.305, -12.175, 0.0], [0.0, 0.0, 48.0]], "symbols": "In As In As In As In As In As In As In As In As In As In As In As In As In As In As In As In As In As In As In As In As In As In As In As In As In As In As In As In As In As In As In As In As In As In As In As In As In As In As In As In As In As In As In As In As Al Cu Cu Al Al Al Al Cu Cu Al Al Al Al Cu Cu Al Al Al Al Cu Cu Al Al Al Al Cu Cu Al Al Al Al Cu Cu Al Al Al Al Cu Cu Al Al Al Al Cu Cu Al Al Al Al Cu Cu Al Al Al Al Cu Cu Al Al Al Al Cu Cu Al Al Al Al Cu Cu Al Al Al Al Cu Cu Al Al Al Al Cu Cu Al Al Al Al Cu Cu Al Al Al", "substrate_atoms": 88, "positions_from_the_learned_potential_A": [[-8.61, -5.65, 7.47], [-6.45, -4.37, 6.74], [-6.45, -3.05, 9.05], [-8.6, -1.53, 9.17], [-8.61, -6.07, 11.32], [-6.45, -4.53, 11.26], [-6.46, -3.04, 13.44], [-8.61, -1.52, 13.44], [-4.3, -0.0, 15.59], [-6.46, -4.57, 15.59], [-6.46, -3.04, 17.74], [-4.3, -1.52, 17.74], [-8.61, -6.09, 19.9], [-6.46, -4.57, 19.9], [-6.46, -3.04, 22.05], [-8.61, -1.52, 22.05], [-8.61, -6.0, 24.09], [-6.45, -4.53, 24.22], [-6.44, -2.97, 26.33], [-8.6, -1.46, 26.45], [-8.62, -6.12, 28.15], [-6.36, -4.7, 28.38], [-4.3, -5.65, 7.47], [-2.15, -4.37, 6.74], [-2.14, -3.05, 9.05], [-4.3, -1.53, 9.17], [-4.3, -6.07, 11.32], [-2.15, -4.53, 11.26], [-2.15, -3.04, 13.44], [-4.3, -1.52, 13.44], [-0.0, -0.0, 15.59], [-2.15, -4.57, 15.59], [-2.15, -3.04, 17.74], [-8.61, -1.52, 17.74], [-4.3, -6.09, 19.9], [-2.15, -4.57, 19.9], [-2.15, -3.04, 22.05], [-4.3, -1.52, 22.05], [-4.31, -6.06, 24.18], [-2.16, -4.53, 24.22], [-2.17, -2.97, 26.32], [-4.3, -1.45, 26.53], [-4.31, -6.47, 28.67], [-2.26, -4.7, 28.38], [-8.61, -11.74, 7.47], [-6.45, -10.45, 6.74], [-6.45, -9.14, 9.05], [-8.6, -7.62, 9.17], [-8.61, -12.15, 11.32], [-6.45, -10.62, 11.26], [-6.46, -9.13, 13.44], [-8.61, -7.61, 13.44], [-4.3, -6.09, 15.59], [-6.46, -10.65, 15.59], [-6.46, -9.13, 17.74], [-4.3, -7.61, 17.74], [-4.3, 0.0, 19.9], [-6.46, -10.65, 19.9], [-6.46, -9.13, 22.05], [-8.61, -7.61, 22.05], [-4.31, -0.02, 24.22], [-6.45, -10.71, 24.18], [-6.45, -9.12, 26.23], [-8.61, -7.67, 26.13], [-4.31, -1.24, 29.21], [-6.32, -10.23, 28.6], [-4.3, -11.74, 7.47], [-10.76, -10.45, 6.74], [-10.75, -9.14, 9.05], [-4.3, -7.62, 9.17], [-4.3, -12.15, 11.32], [-10.76, -10.62, 11.26], [-10.76, -9.13, 13.44], [-4.3, -7.61, 13.44], [-8.61, -6.09, 15.59], [-10.76, -10.65, 15.59], [-10.76, -9.13, 17.74], [-8.61, -7.61, 17.74], [0.0, 0.0, 19.9], [-10.76, -10.65, 19.9], [-10.76, -9.13, 22.05], [-4.3, -7.61, 22.05], [-8.61, -0.05, 24.21], [-10.77, -10.72, 24.18], [-10.78, -9.12, 26.22], [-4.31, -7.63, 26.3], [-4.3, -12.0, 28.56], [-10.92, -10.21, 28.61], [-4.3, -3.77, 41.26], [-6.45, -4.98, 40.87], [-6.45, -2.55, 40.87], [-4.3, -6.2, 40.2], [-5.69, -3.77, 38.79], [-2.92, -3.77, 38.79], [-4.3, -6.2, 37.45], [-6.46, -2.54, 36.73], [-6.46, -4.98, 36.73], [-4.3, -3.76, 35.99], [-5.67, -6.2, 34.63], [-2.94, -6.2, 34.64], [-4.31, -3.85, 33.33], [-6.45, -4.99, 32.53], [-6.48, -2.57, 32.6], [-4.3, -6.17, 31.67], [-5.66, -3.64, 30.51], [-2.96, -3.65, 30.52], [-8.61, -1.33, 41.26], [-2.15, -2.55, 40.87], [-2.15, -0.11, 40.87], [-8.61, -3.77, 40.2], [-1.39, -1.33, 38.79], [-7.23, -1.33, 38.79], [-8.6, -3.76, 37.45], [-2.15, -0.11, 36.73], [-2.15, -2.54, 36.73], [-8.61, -1.33, 35.99], [-1.36, -3.79, 34.66], [-7.25, -3.79, 34.66], [-8.61, -1.35, 33.31], [-2.13, -2.57, 32.6], [-2.12, -0.1, 32.59], [-8.61, -3.78, 31.85], [-1.45, -1.35, 30.56], [-7.2, -1.35, 30.58], [-8.61, -11.07, 41.26], [-6.45, -0.11, 40.87], [-10.76, -9.85, 40.87], [-4.3, -1.33, 40.2], [-10.0, -11.07, 38.79], [-7.23, -11.07, 38.79], [-4.3, -1.33, 37.45], [-10.76, -9.85, 36.73], [-6.46, -0.11, 36.73], [-8.61, -11.07, 35.99], [-5.68, -1.33, 34.68], [-2.93, -1.33, 34.69], [-8.61, -11.03, 33.37], [-6.49, -0.1, 32.6], [-10.77, -9.83, 32.58], [-4.31, -1.33, 32.21], [-9.89, -11.14, 30.6], [-7.34, -11.13, 30.61], [-4.3, -8.64, 41.26], [-6.45, -9.85, 40.87], [-6.45, -7.42, 40.87], [-4.3, -11.07, 40.2], [-5.69, -8.64, 38.79], [-11.53, -8.64, 38.79], [-4.3, -11.07, 37.45], [-6.46, -7.41, 36.73], [-6.46, -9.85, 36.73], [-4.3, -8.63, 35.99], [-5.67, -11.05, 34.67], [-11.55, -11.05, 34.67], [-4.3, -8.52, 33.28], [-6.45, -9.83, 32.58], [-6.45, -7.42, 32.49], [-4.3, -11.02, 32.06], [-5.66, -8.63, 30.42], [-11.57, -8.63, 30.43], [-8.61, -6.2, 41.26], [-10.76, -7.42, 40.87], [-2.15, -4.98, 40.87], [-8.61, -8.64, 40.2], [-10.0, -6.2, 38.79], [-7.23, -6.2, 38.79], [-8.6, -8.63, 37.45], [-2.15, -4.98, 36.73], [-10.76, -7.41, 36.73], [-8.61, -6.2, 35.99], [-9.97, -8.62, 34.65], [-7.24, -8.62, 34.65], [-8.61, -6.24, 33.31], [-10.77, -7.42, 32.49], [-2.16, -4.99, 32.54], [-8.61, -8.7, 31.86], [-9.97, -6.17, 30.55], [-7.25, -6.18, 30.55]], "relaxed_positions_A": [[-8.61, -5.65, 7.47], [-6.45, -4.37, 6.74], [-6.45, -3.05, 9.05], [-8.6, -1.53, 9.17], [-8.61, -6.07, 11.32], [-6.45, -4.53, 11.26], [-6.46, -3.04, 13.44], [-8.61, -1.52, 13.44], [-4.3, 0.0, 15.59], [-6.46, -4.57, 15.59], [-6.46, -3.04, 17.74], [-4.3, -1.52, 17.74], [-8.61, -6.09, 19.9], [-6.46, -4.57, 19.9], [-6.46, -3.04, 22.05], [-8.61, -1.52, 22.05], [-8.61, -6.0, 24.12], [-6.45, -4.52, 24.22], [-6.44, -2.96, 26.36], [-8.61, -1.43, 26.46], [-8.62, -6.12, 28.18], [-6.35, -4.72, 28.38], [-4.3, -5.65, 7.47], [-2.15, -4.37, 6.74], [-2.14, -3.05, 9.05], [-4.3, -1.53, 9.17], [-4.3, -6.07, 11.32], [-2.15, -4.53, 11.26], [-2.15, -3.04, 13.44], [-4.3, -1.52, 13.44], [0.0, 0.0, 15.59], [-2.15, -4.57, 15.59], [-2.15, -3.04, 17.74], [-8.61, -1.52, 17.74], [-4.3, -6.09, 19.9], [-2.15, -4.57, 19.9], [-2.15, -3.04, 22.05], [-4.3, -1.52, 22.05], [-4.3, -6.05, 24.19], [-2.16, -4.51, 24.22], [-2.17, -2.95, 26.35], [-4.31, -1.42, 26.5], [-4.29, -6.49, 28.66], [-2.26, -4.7, 28.37], [-8.61, -11.74, 7.47], [-6.45, -10.45, 6.74], [-6.45, -9.14, 9.05], [-8.6, -7.62, 9.17], [-8.61, -12.15, 11.32], [-6.45, -10.62, 11.26], [-6.46, -9.13, 13.44], [-8.61, -7.61, 13.44], [-4.3, -6.09, 15.59], [-6.46, -10.65, 15.59], [-6.46, -9.13, 17.74], [-4.3, -7.61, 17.74], [-4.3, 0.0, 19.9], [-6.46, -10.65, 19.9], [-6.46, -9.13, 22.05], [-8.61, -7.61, 22.05], [-4.31, -0.02, 24.23], [-6.45, -10.71, 24.17], [-6.44, -9.13, 26.24], [-8.61, -7.67, 26.14], [-4.29, -1.24, 29.19], [-6.31, -10.16, 28.65], [-4.3, -11.74, 7.47], [-10.76, -10.45, 6.74], [-10.75, -9.14, 9.05], [-4.3, -7.62, 9.17], [-4.3, -12.15, 11.32], [-10.76, -10.62, 11.26], [-10.76, -9.13, 13.44], [-4.3, -7.61, 13.44], [-8.61, -6.09, 15.59], [-10.76, -10.65, 15.59], [-10.76, -9.13, 17.74], [-8.61, -7.61, 17.74], [0.0, 0.0, 19.9], [-10.76, -10.65, 19.9], [-10.76, -9.13, 22.05], [-4.3, -7.61, 22.05], [-8.61, -0.05, 24.22], [-10.77, -10.7, 24.17], [-10.77, -9.13, 26.25], [-4.3, -7.63, 26.28], [-4.32, -11.96, 28.58], [-10.93, -10.17, 28.65], [-4.3, -3.76, 41.3], [-6.46, -4.98, 40.91], [-6.46, -2.54, 40.91], [-4.3, -6.2, 40.23], [-5.7, -3.76, 38.82], [-2.92, -3.76, 38.82], [-4.3, -6.19, 37.48], [-6.46, -2.54, 36.77], [-6.46, -4.97, 36.77], [-4.3, -3.76, 36.03], [-5.67, -6.19, 34.67], [-2.96, -6.18, 34.67], [-4.31, -3.84, 33.37], [-6.45, -4.99, 32.56], [-6.47, -2.58, 32.61], [-4.3, -6.17, 31.75], [-5.65, -3.67, 30.52], [-2.97, -3.68, 30.52], [-8.61, -1.33, 41.3], [-2.15, -2.55, 40.91], [-2.15, -0.11, 40.91], [-8.61, -3.76, 40.23], [-1.39, -1.33, 38.82], [-7.23, -1.33, 38.82], [-8.61, -3.76, 37.48], [-2.15, -0.1, 36.77], [-2.15, -2.54, 36.77], [-8.61, -1.32, 36.03], [-1.35, -3.79, 34.68], [-7.26, -3.78, 34.69], [-8.61, -1.35, 33.38], [-2.14, -2.58, 32.6], [-2.13, -0.13, 32.61], [-8.6, -3.79, 31.95], [-1.48, -1.36, 30.52], [-7.15, -1.37, 30.53], [-8.61, -11.07, 41.3], [-6.46, -0.11, 40.91], [-10.76, -9.85, 40.91], [-4.3, -1.33, 40.23], [-10.0, -11.07, 38.82], [-7.23, -11.07, 38.82], [-4.3, -1.32, 37.48], [-10.76, -9.84, 36.77], [-6.46, -0.1, 36.77], [-8.61, -11.06, 36.03], [-5.68, -1.34, 34.71], [-2.93, -1.33, 34.7], [-8.61, -11.07, 33.39], [-6.5, -0.12, 32.61], [-10.78, -9.86, 32.6], [-4.31, -1.34, 32.15], [-9.9, -11.18, 30.62], [-7.33, -11.16, 30.62], [-4.3, -8.63, 41.3], [-6.46, -9.85, 40.91], [-6.46, -7.41, 40.91], [-4.3, -11.07, 40.23], [-5.7, -8.63, 38.82], [-11.53, -8.63, 38.82], [-4.3, -11.06, 37.48], [-6.46, -7.41, 36.77], [-6.46, -9.84, 36.77], [-4.3, -8.63, 36.03], [-5.67, -11.06, 34.7], [-11.57, -11.07, 34.7], [-4.31, -8.57, 33.29], [-6.45, -9.86, 32.6], [-6.45, -7.44, 32.56], [-4.31, -11.05, 32.09], [-5.64, -8.6, 30.48], [-11.58, -8.59, 30.47], [-8.61, -6.2, 41.3], [-10.76, -7.42, 40.91], [-2.15, -4.98, 40.91], [-8.61, -8.63, 40.23], [-10.0, -6.2, 38.82], [-7.23, -6.2, 38.82], [-8.61, -8.63, 37.48], [-2.15, -4.97, 36.77], [-10.76, -7.41, 36.77], [-8.61, -6.19, 36.03], [-9.96, -8.65, 34.68], [-7.24, -8.64, 34.68], [-8.61, -6.25, 33.35], [-10.77, -7.45, 32.57], [-2.15, -5.0, 32.56], [-8.62, -8.73, 31.94], [-10.0, -6.27, 30.59], [-7.23, -6.24, 30.59]], "largest_force_eV_per_A": 0.011}, "notes_on_the_results": {"warnings": ["r²SCAN all but closes InAs's gap, so its edges are less sure.", "The Fermi level has reached r²SCAN's own conduction band, whose carriers hold it back, so the barriers are less sure. The edges are read just behind the relaxed atoms.", "A negative barrier's size isn't reliable, since the edges were corrected after the charge had settled, and the k-mesh misses the band's extremum. It means that there is little or no barrier, and that the other is about the gap.", "The joined cell has rearranged, moving an atom of In in InAs by 1.4 Å, and another search could end elsewhere.", "The crystals have begun to react or mix, and the values include that. These atoms have lost at least half of their shortest bonds to their own crystal, and are bonded to the other: 1 In of InAs (from As to Al)."]}, "run_times": ["structure search with the learned potential PET-MAD and D3 (178 atoms): 276 s on 16 vCPUs (AMD EPYC).", "r²SCAN+rVV10 potentials and edges of a bulk crystal in our DFT code (2 atoms): 4 s on 16 vCPUs (AMD EPYC).", "HSE06 band edges of a bulk crystal in our DFT code (2 atoms): 6 s on 16 vCPUs (AMD EPYC).", "r²SCAN+rVV10 relaxation of a slab in our DFT code, 5 runs (88 to 178 atoms): 32 to 737 s each on 16 vCPUs (Intel Xeon).", "r²SCAN+rVV10 single point of a slab in our DFT code, 2 runs (178 atoms): 356 to 556 s each on 60 vCPUs (Intel Xeon).", "r²SCAN+rVV10 single point of a slab in our DFT code, 3 runs (88 to 90 atoms): 135 to 295 s each on 16 vCPUs (Intel Xeon)."]}